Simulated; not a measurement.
{"formula": "Mn4FeCo10Ga5", "space_group": "R-3m", "property": "orbital make-up of the electronic states", "method": {"name": "r²SCAN, with Löwdin's projections of the states", "program": "our DFT code", "known_error": "In our tests on 61 crystals, our DFT code and VASP agreed within 0.05 eV on a centre and 1 point on a share nine times in ten, but another choice of orbitals often changes a share by 10 to 60% of itself, and typically moves a centre by 0.1 eV, or by 0.3 for an early metal's d and 0.7 for a metal's p."}, "notes": ["Our DFT code projects the states on free atoms' orbitals, made orthogonal by Löwdin's method, and our own script averages over energy, so counts and shares are approximate.", "A shell's centre is the mean energy of the middle 80% of its filled states, over all its element's atoms, and its marks are the means around their 10% and 90% points. Its count includes its share of the bonds, so a formally empty shell has one too.", "Energies are from the Fermi level, and states are counted down to −12 eV, or −17 for Ga 4s and Ga 4p. A shell may have gaps between its marks, so its centre is a mean and needn't be a level. Weight in a distant band can pull a mark far out, and the centre too.", "Densities of states are of both spins, and are converged to about 5%, except beside narrow peaks and in dips. Those at the Fermi level are averaged over about 0.1 eV, so beside a steep edge they take in its tail.", "The rest of the states lies in shells that aren't named, such as most elements' outer s, or in no orbital, as between the atoms. Most metals' empty p shells aren't projected on, so their neighbours' counts and shares take in part of that weight.", "The remaining notes are on the crystal's structure and ground state.", "r²SCAN can give a metal moments that are too large, or that the real one lacks, and can choose the wrong order."], "caution": "The crystal's structure or ground state is in some doubt; see the notes after the results.", "values": {"filled_shells": {"Mn 3d": {"electrons_per_atom": 5.7, "centre_eV": -2.24, "lower_mark_eV": -4.3, "upper_mark_eV": -0.8}, "Fe 3d": {"electrons_per_atom": 6.6, "centre_eV": -2.96, "lower_mark_eV": -4.8, "upper_mark_eV": -1.3}, "Co 3d": {"electrons_per_atom": 7.9, "centre_eV": -1.79, "lower_mark_eV": -3.7, "upper_mark_eV": -0.5}, "Ga 4s": {"electrons_per_atom": 1.2, "centre_eV": -7.54, "lower_mark_eV": -9.4, "upper_mark_eV": -3.4}, "Ga 4p": {"electrons_per_atom": 2.7, "centre_eV": -3.76, "lower_mark_eV": -6.3, "upper_mark_eV": -1.2}}, "states_at_the_fermi_level_per_eV_per_atom": 0.57, "mean_states_per_eV_per_atom_in_ranges_from_the_fermi_level": {"−1.5 to 0 eV": 1.69, "−0.3 to 0 eV": 0.81, "0 to 0.3 eV": 0.4, "0 to 1.5 eV": 0.32}, "shares_at_the_fermi_level_percent": {"Co 3d": 66, "Mn 3d": 17, "Ga 4p": 8, "Fe 3d": 2, "Ga 4s": 1, "the rest": 6}, "states_at_the_fermi_level_per_eV_per_atom_of_its_element": {"Mn 3d": 0.47, "Fe 3d": 0.21, "Co 3d": 0.75, "Ga 4s": 0.024, "Ga 4p": 0.19}}, "structure": {"cell": {"a": 4.024, "c": 49.353}, "sites": [["Mn", "6c", 0, 0, 0.2012], ["Mn", "6c", 0, 0, 0.3997], ["Fe", "3a", 0, 0, 0], ["Co", "6c", 0, 0, 0.0494], ["Co", "6c", 0, 0, 0.1507], ["Co", "6c", 0, 0, 0.2502], ["Co", "6c", 0, 0, 0.3494], ["Co", "6c", 0, 0, 0.4502], ["Ga", "3b", 0, 0, 0.5], ["Ga", "6c", 0, 0, 0.0996], ["Ga", "6c", 0, 0, 0.2996]], "relaxed_in": "r²SCAN", "starting_structure": "a guess, made by putting other elements into another crystal's structure, and relaxing or resizing it with learned potentials"}, "ground_state": {"method": "r²SCAN", "program": "our DFT code", "energy_above_hull_meV_per_atom": 0, "magnetic_order": "antiferromagnetic", "kind_of_order_is_decided_in_this_method": false}, "notes_on_the_results": {"notes": ["Within 1.5 eV of the Fermi level the density of states, per eV and atom and averaged over about 0.1 eV, is highest (2.95) at −1.20 eV. It stays above half of that from −1.98 to −0.78 eV, which reaches beyond those 1.5 eV. Within 1.5 eV of the Fermi level it is lowest (0.21) at +1.20 eV.", "The remaining notes are on the crystal's structure and ground state.", "The magnetic order is undecided, since the lowest states are too close to rank with confidence."]}, "run_times": {"this_property": ["Our DFT code, r²SCAN single point with density of states (40 atoms, 10×10×10 k-mesh, 19×19×19 k-mesh for the density of states, spin-polarised): 2.0 h on 16 vCPUs (AMD EPYC)."]}}